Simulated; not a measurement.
{"series": "Adsorption of NO on NHx-ended nitrides", "what_changes": "the nitride", "about": "These values are gathered from the members' own records, and the series may have further members that aren't given here. A pair of members is compared in the methods that have both. The methods disagree on it if two put it in opposite orders, each by more than any stated margin, and it's otherwise too close to tell if one is within that margin. Signs are counted likewise. A percentage is null where the mean size is within the margin. Agreement between methods doesn't show that they're right.", "quantities": [{"quantity": "adsorption energy, in eV", "methods_and_checks": ["Plane-wave PAW DFT, with one adsorbate in a periodic slab's cell. A learned potential proposed the poses, r²SCAN+rVV10 relaxed the best, and the other functionals took its lowest structure, which they relaxed again on metals and left as it was elsewhere, so another form may be lower in them. Each value is for the lowest structure found in which the adsorbate stays whole, counted from the clean slab and the free adsorbate, and is negative for binding. A member that reacted in every start, or in effect in its lowest structure, is missing. Reactions weren't searched for and no barrier was calculated, so a member with no remark on a lower product may be only metastable too. Members can also differ in their cell, as each one's coverage shows, and unlike surfaces in their slab's thickness and in how fully they're ended."], "members": [{"member": "AlN(0001), with NH₂ on three in four of the top Al atoms and NH₃ on the rest", "note": "1.0 per nm²; hydrogen-bonded; its class is unchecked against measurements", "r²SCAN+rVV10": -0.24, "rev-vdW-DF2": -0.23, "RPBE-D3": -0.23, "HSE06-D3": -0.14, "ωB97M-V": -0.11}, {"member": "β-Si₃N₄(0001) with 6.0 NH₂ and 6.0 NH per nm²", "note": "0.7 per nm²; hydrogen-bonded; its class is unchecked against measurements", "r²SCAN+rVV10": -0.22, "rev-vdW-DF2": -0.19, "RPBE-D3": -0.18, "HSE06-D3": -0.12, "ωB97M-V": -0.1}, {"member": "TiN(111), with a full layer of NH in the places of the next N", "note": "1.1 per nm²; N bonded to the surface's Ti at 1.91 Å, with 3 Ti–N bonds of the slab opened; its class is unchecked against measurements", "r²SCAN+rVV10": -0.45, "rev-vdW-DF2": -0.13, "vdW-DF2": -0.81, "RPBE": -0.1}, {"member": "GaN(0001), with NH₂ on three in four of the top Ga atoms and NH₃ on the rest", "note": "1.0 per nm²; hydrogen-bonded; its class is unchecked against measurements", "r²SCAN+rVV10": -0.22, "rev-vdW-DF2": -0.2, "RPBE-D3": -0.2, "HSE06-D3": -0.13, "ωB97M-V": -0.1}, {"member": "θ-TaN(0001), with a full layer of NH in the places of the next N", "note": "1.1 per nm²; N bonded to the surface's N at 1.33 Å, hydrogen-bonded, with 1 N–H bond of the slab opened; its class is unchecked against measurements", "r²SCAN+rVV10": -0.62, "rev-vdW-DF2": -0.6, "vdW-DF2": 0.03, "RPBE": 0.05}], "agreement": {"margin": 0.05, "all methods": {"on_each_member's_sign": {"agree": 4, "disagree": 0, "too_close_to_tell": 1}, "on_each_pair's_order": {"agree": 3, "disagree": 4, "too_close_to_tell": 3}}, "rev-vdW-DF2 against r²SCAN+rVV10": {"on_each_member's_sign": {"agree": 5, "disagree": 0}, "on_each_pair's_order": {"agree": 4, "disagree": 3, "too_close_to_tell": 3}, "mean_difference": 0.08, "mean_absolute_difference_as_percent_of_the_mean_size": 22.9, "mean_absolute_difference_in_changes_between_members_as_percent_of_their_mean_size": 61.2}, "RPBE-D3 against r²SCAN+rVV10": {"on_each_member's_sign": {"agree": 3, "disagree": 0}, "on_each_pair's_order": {"agree": 0, "disagree": 0, "too_close_to_tell": 3}, "mean_difference": 0.0233, "mean_absolute_difference_as_percent_of_the_mean_size": 10.3, "mean_absolute_difference_in_changes_between_members_as_percent_of_their_mean_size": null}, "HSE06-D3 against r²SCAN+rVV10": {"on_each_member's_sign": {"agree": 3, "disagree": 0}, "on_each_pair's_order": {"agree": 0, "disagree": 0, "too_close_to_tell": 3}, "mean_difference": 0.0967, "mean_absolute_difference_as_percent_of_the_mean_size": 42.6, "mean_absolute_difference_in_changes_between_members_as_percent_of_their_mean_size": null}, "ωB97M-V against r²SCAN+rVV10": {"on_each_member's_sign": {"agree": 3, "disagree": 0}, "on_each_pair's_order": {"agree": 0, "disagree": 0, "too_close_to_tell": 3}, "mean_difference": 0.123, "mean_absolute_difference_as_percent_of_the_mean_size": 54.4, "mean_absolute_difference_in_changes_between_members_as_percent_of_their_mean_size": null}, "vdW-DF2 against r²SCAN+rVV10": {"on_each_member's_sign": {"agree": 1, "disagree": 0, "too_close_to_tell": 1}, "on_each_pair's_order": {"agree": 0, "disagree": 1}, "mean_difference": 0.145, "mean_absolute_difference_as_percent_of_the_mean_size": 94.4, "mean_absolute_difference_in_changes_between_members_as_percent_of_their_mean_size": 594.1}, "RPBE against r²SCAN+rVV10": {"on_each_member's_sign": {"agree": 1, "disagree": 0, "too_close_to_tell": 1}, "on_each_pair's_order": {"agree": 0, "disagree": 1}, "mean_difference": 0.51, "mean_absolute_difference_as_percent_of_the_mean_size": 95.3, "mean_absolute_difference_in_changes_between_members_as_percent_of_their_mean_size": 188.2}}}]}